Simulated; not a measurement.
{"material": "P4mm PbTiO₃(210) on I4/mmm OsAl₂(110)", "family": "junctions of semiconductors and insulators", "design": {"substrate": "OsAl2", "film": "PbTiO3", "fit": 1}, "method": "One abrupt interface between two stoichiometric slabs in vacuum, at 0 K, with the film strained to the substrate. Indices are on the axes of each space group's standard setting. Each crystal was relaxed beforehand in r²SCAN+rVV10 in VASP. The learned potential PET-MAD ranked its faces and endings, and with D3 chose the arrangement, and but for magnetic metals and some other magnets set the film's thinning and inner displacements and each slab's far face, which DFT holds as they are. r²SCAN+rVV10 in our DFT code (PAW, 480 eV, dipole correction) relaxed up to 6 Å on each side of the interface, and the same atoms of each slab alone, for up to three pairs of endings. The values are those of the pair with the highest work of separation less the cost of its two cuts, which is the potential's less what the bare slabs gain in DFT. Band edges are those of the unstrained bulk crystals in HSE06, plus any spin–orbit shift from r²SCAN in VASP, lined up by the atoms' potentials in each slab's middle, and followed to the interface along any field there.", "check_against_measurements": {"summary": "The valence offsets were compared with published measurements on 103 pairs, whatever face was measured, and the conduction offsets on 40, many of them derived from measured gaps. They were 0.91 and 0.93 eV off (root mean square). Half of the valence offsets were within 0.38 eV, but 19 missed by over 1 eV, and the worst by 3.9 eV. Sorted afterwards, those with a face that is said to be made neutral by a partly filled plane, or with a warning of a field, did no better than predicting no change, and those with a gap of over 6 eV were about 1.2 eV off. The work and the dipole are unchecked. About a fifth of the library was added after this comparison: most of its magnets, ordered alloys and semimetals, every crystal of over 24 atoms, and those with Pr, Nd or a noble gas.", "properties": {"valence offset": {"bar": "missed, with a mean error in a change of 0.92 eV, against a bar of 0.35 and 1.76 for predicting no change", "least_change_taken_as_resolved": "0.95 eV"}, "conduction offset": {"bar": "missed, with a mean error in a change of 0.70 eV, against a bar of 0.35 and 1.42 for predicting no change", "least_change_taken_as_resolved": "0.95 eV"}}}, "known_limit": "Our DFT code often warns that a k-mesh, which is shifted off Γ, lacks the crystal's symmetry. For 107 bulk crystals with that warning, the HSE06 gaps were within 0.1 eV of VASP's. Its effect on the slabs is untested.", "warnings": ["Nothing tests how far the two crystals would react in time, or whether this interface could be grown. Other faces, endings or oxygen contents can give very different values."], "caution": "Some of these results are doubtful; see the notes after them.", "substrate": {"formula": "OsAl2", "space_group": "I4/mmm", "lattice_lengths_A": [3.149, 3.149, 8.285], "face": "(110)", "cells_in_the_ending": 1, "outer_planes_before_relaxing": "OsAl₂, OsAl₂ at 2.2 Å", "on_the_relaxed_bare_face": "each element's outermost atom lies at a depth of 0.0 Å for Al and 0.1 Å for Os", "hse06_gap_eV": 1.03, "r2scan_rvv10_gap_without_spin_orbit_coupling_eV": 0.5, "spin_orbit_coupling_included": true, "bare_ionisation_energy_eV": 4.84, "bare_electron_affinity_eV": 3.8}, "film": {"formula": "PbTiO3", "space_group": "P4mm", "lattice_lengths_A": [3.895, 3.895, 4.133], "face": "(210)", "cells_in_the_ending": 1, "outer_planes_before_relaxing": "TiO₂, PbO at 0.9 Å, TiO₂ at 1.7 Å, PbO at 2.6 Å", "on_the_relaxed_bare_face": "each element's outermost atom lies at a depth of 0.0 Å for O, 0.6 Å for Ti and 1.2 Å for Pb", "note": "The lattice lengths are the unstrained crystal's, and the bare levels the strained film's.", "hse06_gap_eV": 2.86, "r2scan_rvv10_gap_without_spin_orbit_coupling_eV": 2.0, "spin_orbit_coupling_included": true, "bare_ionisation_energy_eV": 6.29, "bare_electron_affinity_eV": 3.43}, "fit": "2 cells of PbTiO₃(210) on 4 of OsAl₂(110), with [001] along [001], in 73.8 Å² and 230 atoms; the film is strained by +2.3% and +0.2% in the plane and −0.4% along its normal", "values": {"valence_offset_eV": -2.0, "conduction_offset_eV": -0.17, "work_of_separation_J_per_m2": 1.52, "shortest_distance_across_A": 1.85, "interface_dipole_eV": -0.54, "alignment": "staggered (type II), with the lower conduction edge in PbTiO₃ and the higher valence edge in OsAl₂"}, "standard_errors": {"valence_offset_eV": 0.05, "conduction_offset_eV": 0.05, "interface_dipole_eV": 0.05}, "definitions": {"valence_offset_eV": "The film's valence edge less the substrate's.", "conduction_offset_eV": "The film's conduction edge less the substrate's.", "work_of_separation_J_per_m2": "The energy to part the interface into two relaxed slabs, with the film still strained.", "shortest_distance_across_A": "The shortest distance between an atom of the substrate and one of the film.", "interface_dipole_eV": "How far joining raises the film's levels against the substrate's, from where a common vacuum level puts them.", "standard_errors": "Rough allowances for tied endings, a field in a slab, charge in r²SCAN's bands or a semimetal's gap on the k-mesh. They aren't statistical, and leave out the method's own error."}, "search": ["the learned potential PET-MAD, with D3's dispersion, relaxed 32 placings of 2 pairs of endings, and has a work of separation of 1.64 J/m² for this one", "OsAl₂ ends, before relaxing and in one cell of its face, in OsAl₂, OsAl₂ at 2.2 Å", "PbTiO₃ ends, before relaxing and in one cell of its face, in TiO₂, PbO at 0.9 Å, TiO₂ at 1.7 Å, PbO at 2.6 Å"], "other_endings": ["in the same DFT with PbTiO₃ ending in PbO, TiO₂ at 0.9 Å, PbO at 1.7 Å, TiO₂ at 2.6 Å, which ranks 0.24 J/m² behind: valence offset −2.05 eV, conduction offset −0.22 eV, dipole −0.69 eV and work of separation 1.30 J/m², with a bare ionisation energy of 6.19 eV for PbTiO₃ and O–Al nearest across (its joined cell's furthest atom, of Pb, moved 1.06 Å; less sure, for a field in a slab and states deep in a bare slab's gap)"], "bonding": "shortest distance across 1.85 Å (O–Al, the film's atom first); contacts within 1.17 times their covalent radii and 0.7 Å of both atoms' shortest: O–Al 5.4 per nm² at 1.85–1.95 Å, O–Os 2.7 per nm² at 2.30–2.37 Å, Ti–Os 2.7 per nm² at 2.66–2.71 Å, Ti–Al 2.7 per nm² at 2.81–2.92 Å, Pb–Al 1.4 per nm² at 3.04 Å, Pb–Os 1.4 per nm² at 3.31 Å", "structure": {"cell_A": [[0.0, 8.285, 0.0], [-8.907, 0.0, 0.0], [0.0, 0.0, 53.76]], "symbols": "Os Al Al Os Al Al Os Al Al Os Al Al Os Al Al Os Al Al Os Al Al Os Al Al Os Al Al Os Al Al Os Al Al Os Al Al Os Al Al Os Al Al Os Al Al Os Al Al Os Al Al Os Al Al Os Al Al Os Al Al Os Al Al Os Al Al Os Al Al Os Al Al Os Al Al Os Al Al Os Al Al Os Al Al Os Al Al Os Al Al Os Al Al Os Al Al Os Al Al Os Al Al Os Al Al Os Al Al Os Al Al Os Al Al Os Al Al Os Al Al Pb O Ti O O Pb O Ti O O Pb O Ti O O Pb O Ti O O Pb O Ti O O Pb O Ti O O Pb O Ti O O Pb O Ti O O Pb O Ti O O Pb O Ti O O Pb O Ti O O Pb O Ti O O Pb O Ti O O Pb O Ti O O Pb O Ti O O Pb O Ti O O Pb O Ti O O Pb O Ti O O Pb O Ti O O Pb O Ti O O Pb O Ti O O Pb O Ti O O", "substrate_atoms": 120, "positions_from_the_learned_potential_A": [[-2.23, 8.28, 6.81], [-2.23, 2.81, 6.62], [-4.46, 1.34, 6.63], [-4.45, 0.0, 9.01], [-4.45, 2.82, 8.93], [-2.23, 1.33, 8.93], [-2.23, 0.0, 11.2], [-2.23, 2.81, 11.2], [-4.45, 1.34, 11.2], [-4.45, 0.0, 13.43], [-4.45, 2.81, 13.43], [-2.23, 1.34, 13.43], [-2.23, 0.0, 15.66], [-2.23, 2.81, 15.66], [-4.45, 1.34, 15.66], [-4.45, 0.0, 17.88], [-4.45, 2.81, 17.88], [-2.23, 1.34, 17.88], [-2.23, 0.0, 20.11], [-2.23, 2.81, 20.11], [-4.45, 1.34, 20.11], [-4.45, 8.27, 22.33], [-4.44, 2.83, 22.36], [-2.23, 1.3, 22.36], [-2.22, 8.25, 24.55], [-2.24, 2.9, 24.55], [-4.43, 1.28, 24.56], [-4.45, 8.25, 26.79], [-4.45, 2.81, 26.7], [-2.21, 1.36, 26.63], [-4.45, 4.14, 6.81], [-4.45, 6.95, 6.62], [-6.68, 5.48, 6.63], [-6.68, 4.14, 9.01], [-6.68, 6.96, 8.93], [-4.46, 5.47, 8.93], [-4.45, 4.14, 11.2], [-4.45, 6.95, 11.2], [-6.68, 5.48, 11.2], [-6.68, 4.14, 13.43], [-6.68, 6.95, 13.43], [-4.45, 5.48, 13.43], [-4.45, 4.14, 15.66], [-4.45, 6.95, 15.66], [-6.68, 5.48, 15.66], [-6.68, 4.14, 17.88], [-6.68, 6.95, 17.88], [-4.45, 5.48, 17.88], [-4.45, 4.14, 20.11], [-4.45, 6.95, 20.11], [-6.68, 5.48, 20.11], [-6.68, 4.12, 22.32], [-6.69, 6.98, 22.34], [-4.46, 5.48, 22.35], [-4.43, 4.17, 24.54], [-4.46, 6.91, 24.65], [-6.69, 5.42, 24.49], [-6.68, 4.1, 26.66], [-6.72, 6.95, 26.6], [-4.56, 5.49, 27.18], [-6.68, 8.28, 6.81], [-6.68, 2.81, 6.62], [-0.0, 1.34, 6.63], [-8.91, 0.0, 9.01], [-0.0, 2.82, 8.93], [-6.68, 1.33, 8.93], [-6.68, 0.0, 11.2], [-6.68, 2.81, 11.2], [-0.0, 1.34, 11.2], [0.0, 0.0, 13.43], [-0.0, 2.81, 13.43], [-6.68, 1.34, 13.43], [-6.68, 0.0, 15.66], [-6.68, 2.81, 15.66], [-0.0, 1.34, 15.66], [0.0, 0.0, 17.88], [-0.0, 2.81, 17.88], [-6.68, 1.34, 17.88], [-6.68, 0.0, 20.11], [-6.68, 2.81, 20.11], [-8.91, 1.34, 20.11], [-0.0, 0.01, 22.33], [-0.01, 2.81, 22.36], [-6.68, 1.34, 22.33], [-6.69, 0.03, 24.51], [-6.67, 2.74, 24.61], [-0.02, 1.38, 24.68], [-8.88, 0.0, 26.78], [-8.87, 2.79, 27.29], [-6.63, 1.33, 27.28], [-0.0, 4.14, 6.81], [-0.0, 6.95, 6.62], [-2.23, 5.48, 6.63], [-2.23, 4.14, 9.01], [-2.23, 6.96, 8.93], [-0.0, 5.47, 8.93], [-0.0, 4.14, 11.2], [-0.0, 6.95, 11.2], [-2.23, 5.48, 11.2], [-2.23, 4.14, 13.43], [-2.23, 6.95, 13.43], [-0.0, 5.48, 13.43], [-0.0, 4.14, 15.66], [-0.0, 6.95, 15.66], [-2.23, 5.48, 15.66], [-2.23, 4.14, 17.88], [-2.23, 6.95, 17.88], [-0.0, 5.48, 17.88], [-0.0, 4.14, 20.11], [-0.0, 6.95, 20.11], [-2.23, 5.48, 20.11], [-2.23, 4.16, 22.32], [-2.22, 6.94, 22.36], [-8.9, 5.46, 22.37], [-0.01, 4.13, 24.55], [-8.9, 7.0, 24.58], [-2.21, 5.52, 24.72], [-2.26, 4.13, 26.86], [-2.2, 7.0, 27.25], [-8.88, 5.46, 26.77], [-3.07, 5.51, 46.71], [-6.99, 7.77, 47.14], [-5.69, 7.47, 45.98], [-5.39, 5.65, 46.09], [-1.17, 7.82, 46.13], [-8.24, 5.06, 45.93], [-3.77, 7.77, 45.61], [-1.95, 7.56, 44.52], [-2.21, 5.72, 44.55], [-6.61, 7.8, 44.42], [-4.73, 5.32, 43.41], [-0.38, 7.8, 43.51], [-7.48, 7.49, 42.71], [-7.5, 5.74, 42.66], [-3.1, 7.84, 42.74], [-1.13, 5.28, 41.85], [-5.72, 7.83, 41.85], [-3.83, 7.52, 40.98], [-3.97, 5.75, 40.98], [-8.4, 7.84, 40.99], [-6.47, 5.28, 40.11], [-2.15, 7.83, 40.11], [-0.27, 7.52, 39.24], [-0.41, 5.75, 39.25], [-4.83, 7.84, 39.26], [-2.91, 5.28, 38.38], [-7.5, 7.83, 38.38], [-5.61, 7.52, 37.51], [-5.75, 5.75, 37.51], [-1.27, 7.84, 37.52], [-8.25, 5.28, 36.64], [-3.94, 7.83, 36.64], [-2.05, 7.52, 35.77], [-2.19, 5.75, 35.78], [-6.61, 7.84, 35.79], [-4.69, 5.28, 34.91], [-0.37, 7.83, 34.91], [-7.39, 7.52, 34.04], [-7.54, 5.75, 34.04], [-3.05, 7.84, 34.05], [-1.18, 5.25, 33.19], [-5.69, 7.77, 33.16], [-3.8, 7.55, 32.32], [-3.87, 5.78, 32.25], [-8.36, 7.83, 32.34], [-6.73, 5.45, 31.63], [-2.07, 7.85, 31.4], [-0.33, 7.49, 30.46], [-0.39, 5.75, 30.64], [-4.6, 7.99, 30.54], [-2.91, 5.21, 29.82], [-7.33, 7.6, 29.88], [-5.65, 7.5, 29.14], [-5.28, 5.69, 29.02], [-1.17, 7.71, 28.69], [-3.07, 1.37, 46.71], [-6.99, 3.62, 47.14], [-5.69, 3.33, 45.98], [-5.39, 1.51, 46.09], [-1.17, 3.68, 46.13], [-8.24, 0.92, 45.93], [-3.77, 3.63, 45.61], [-1.95, 3.42, 44.52], [-2.21, 1.57, 44.55], [-6.61, 3.66, 44.42], [-4.73, 1.18, 43.41], [-0.38, 3.66, 43.51], [-7.48, 3.35, 42.71], [-7.5, 1.6, 42.66], [-3.1, 3.7, 42.74], [-1.13, 1.14, 41.85], [-5.72, 3.69, 41.85], [-3.83, 3.37, 40.98], [-3.97, 1.6, 40.98], [-8.4, 3.7, 40.99], [-6.47, 1.14, 40.11], [-2.15, 3.69, 40.11], [-0.27, 3.37, 39.24], [-0.41, 1.6, 39.25], [-4.83, 3.7, 39.26], [-2.91, 1.14, 38.38], [-7.5, 3.69, 38.38], [-5.61, 3.37, 37.51], [-5.75, 1.6, 37.51], [-1.27, 3.7, 37.52], [-8.25, 1.14, 36.64], [-3.94, 3.69, 36.64], [-2.05, 3.37, 35.77], [-2.19, 1.6, 35.78], [-6.61, 3.7, 35.79], [-4.69, 1.14, 34.91], [-0.37, 3.69, 34.91], [-7.39, 3.37, 34.04], [-7.54, 1.6, 34.04], [-3.05, 3.7, 34.05], [-1.14, 1.12, 33.13], [-5.68, 3.67, 33.13], [-3.89, 3.32, 32.31], [-3.89, 1.58, 32.38], [-8.38, 3.74, 32.39], [-6.72, 1.2, 31.48], [-2.06, 3.6, 31.44], [-0.36, 3.32, 30.55], [-0.18, 1.56, 30.63], [-4.59, 3.57, 30.46], [-3.04, 1.19, 29.51], [-7.46, 3.85, 30.02], [-5.98, 3.54, 29.1], [-6.1, 1.68, 29.04], [-0.97, 3.46, 28.7]], "relaxed_positions_A": [[-2.23, 8.28, 6.81], [-2.23, 2.81, 6.62], [-4.46, 1.34, 6.63], [-4.45, 0.0, 9.01], [-4.45, 2.82, 8.93], [-2.23, 1.33, 8.93], [-2.23, 0.0, 11.2], [-2.23, 2.81, 11.2], [-4.45, 1.34, 11.2], [-4.45, 0.0, 13.43], [-4.45, 2.81, 13.43], [-2.23, 1.34, 13.43], [-2.23, 0.0, 15.66], [-2.23, 2.81, 15.66], [-4.45, 1.34, 15.66], [-4.45, 0.0, 17.88], [-4.45, 2.81, 17.88], [-2.23, 1.34, 17.88], [-2.23, 0.0, 20.11], [-2.23, 2.81, 20.11], [-4.45, 1.34, 20.11], [-4.45, 8.27, 22.33], [-4.44, 2.82, 22.35], [-2.23, 1.32, 22.35], [-2.22, 8.24, 24.56], [-2.24, 2.88, 24.53], [-4.42, 1.29, 24.55], [-4.47, 8.22, 26.79], [-4.45, 2.81, 26.7], [-2.25, 1.38, 26.61], [-4.45, 4.14, 6.81], [-4.45, 6.95, 6.62], [-6.68, 5.48, 6.63], [-6.68, 4.14, 9.01], [-6.68, 6.96, 8.93], [-4.46, 5.47, 8.93], [-4.45, 4.14, 11.2], [-4.45, 6.95, 11.2], [-6.68, 5.48, 11.2], [-6.68, 4.14, 13.43], [-6.68, 6.95, 13.43], [-4.45, 5.48, 13.43], [-4.45, 4.14, 15.66], [-4.45, 6.95, 15.66], [-6.68, 5.48, 15.66], [-6.68, 4.14, 17.88], [-6.68, 6.95, 17.88], [-4.45, 5.48, 17.88], [-4.45, 4.14, 20.11], [-4.45, 6.95, 20.11], [-6.68, 5.48, 20.11], [-6.68, 4.12, 22.32], [-6.69, 6.98, 22.34], [-4.46, 5.5, 22.34], [-4.44, 4.19, 24.56], [-4.47, 6.91, 24.62], [-6.69, 5.43, 24.47], [-6.69, 4.1, 26.66], [-6.71, 6.93, 26.55], [-4.51, 5.48, 27.11], [-6.68, 8.28, 6.81], [-6.68, 2.81, 6.62], [-0.0, 1.34, 6.63], [-8.91, 0.0, 9.01], [-0.0, 2.82, 8.93], [-6.68, 1.33, 8.93], [-6.68, 0.0, 11.2], [-6.68, 2.81, 11.2], [0.0, 1.34, 11.2], [0.0, 0.0, 13.43], [0.0, 2.81, 13.43], [-6.68, 1.34, 13.43], [-6.68, 0.0, 15.66], [-6.68, 2.81, 15.66], [0.0, 1.34, 15.66], [0.0, 0.0, 17.88], [0.0, 2.81, 17.88], [-6.68, 1.34, 17.88], [-6.68, 0.0, 20.11], [-6.68, 2.81, 20.11], [-8.91, 1.34, 20.11], [-0.0, 0.02, 22.33], [-0.02, 2.79, 22.35], [-6.68, 1.36, 22.32], [-6.69, 0.06, 24.52], [-6.66, 2.75, 24.6], [-0.02, 1.38, 24.65], [-8.89, 0.0, 26.81], [-8.91, 2.77, 27.22], [-6.63, 1.35, 27.24], [-0.0, 4.14, 6.81], [-0.0, 6.95, 6.62], [-2.23, 5.48, 6.63], [-2.23, 4.14, 9.01], [-2.23, 6.96, 8.93], [-0.0, 5.47, 8.93], [0.0, 4.14, 11.2], [0.0, 6.95, 11.2], [-2.23, 5.48, 11.2], [-2.23, 4.14, 13.43], [-2.23, 6.95, 13.43], [0.0, 5.48, 13.43], [0.0, 4.14, 15.66], [0.0, 6.95, 15.66], [-2.23, 5.48, 15.66], [-2.23, 4.14, 17.88], [-2.23, 6.95, 17.88], [0.0, 5.48, 17.88], [0.0, 4.14, 20.11], [0.0, 6.95, 20.11], [-2.23, 5.48, 20.11], [-2.23, 4.16, 22.33], [-2.22, 6.93, 22.35], [-8.9, 5.46, 22.35], [-0.01, 4.12, 24.57], [-8.89, 7.0, 24.55], [-2.2, 5.53, 24.68], [-2.27, 4.15, 26.85], [-2.23, 6.99, 27.2], [-8.91, 5.48, 26.72], [-3.06, 5.47, 46.69], [-6.97, 7.72, 47.12], [-5.68, 7.42, 45.96], [-5.38, 5.61, 46.08], [-1.16, 7.78, 46.12], [-8.23, 5.01, 45.91], [-3.75, 7.72, 45.6], [-1.94, 7.51, 44.5], [-2.2, 5.67, 44.53], [-6.59, 7.75, 44.4], [-4.71, 5.27, 43.4], [-0.36, 7.75, 43.49], [-7.46, 7.44, 42.69], [-7.48, 5.69, 42.65], [-3.09, 7.79, 42.72], [-1.11, 5.23, 41.83], [-5.7, 7.78, 41.83], [-3.82, 7.47, 40.96], [-3.96, 5.7, 40.97], [-8.38, 7.8, 40.98], [-6.45, 5.23, 40.09], [-2.14, 7.78, 40.1], [-0.25, 7.47, 39.22], [-0.4, 5.7, 39.23], [-4.82, 7.8, 39.24], [-2.89, 5.23, 38.36], [-7.48, 7.78, 38.36], [-5.6, 7.47, 37.49], [-5.74, 5.7, 37.5], [-1.26, 7.8, 37.51], [-8.24, 5.23, 36.62], [-3.92, 7.78, 36.63], [-2.03, 7.47, 35.75], [-2.18, 5.7, 35.76], [-6.6, 7.8, 35.77], [-4.67, 5.23, 34.89], [-0.36, 7.78, 34.89], [-7.38, 7.47, 34.02], [-7.52, 5.7, 34.03], [-3.04, 7.8, 34.04], [-1.16, 5.22, 33.17], [-5.68, 7.73, 33.13], [-3.79, 7.49, 32.32], [-3.85, 5.72, 32.27], [-8.34, 7.77, 32.3], [-6.71, 5.38, 31.62], [-2.07, 7.79, 31.38], [-0.32, 7.45, 30.46], [-0.38, 5.7, 30.6], [-4.61, 7.89, 30.52], [-2.87, 5.17, 29.76], [-7.35, 7.57, 29.82], [-5.65, 7.44, 29.1], [-5.3, 5.6, 28.88], [-1.19, 7.67, 28.66], [-3.06, 1.32, 46.69], [-6.97, 3.58, 47.12], [-5.68, 3.28, 45.96], [-5.38, 1.46, 46.08], [-1.16, 3.63, 46.12], [-8.23, 0.87, 45.91], [-3.75, 3.58, 45.6], [-1.94, 3.37, 44.5], [-2.2, 1.53, 44.53], [-6.59, 3.61, 44.4], [-4.71, 1.13, 43.4], [-0.36, 3.61, 43.49], [-7.46, 3.3, 42.69], [-7.48, 1.55, 42.65], [-3.09, 3.65, 42.72], [-1.11, 1.09, 41.83], [-5.7, 3.64, 41.83], [-3.82, 3.33, 40.96], [-3.96, 1.56, 40.97], [-8.38, 3.65, 40.98], [-6.45, 1.09, 40.09], [-2.14, 3.64, 40.1], [-0.25, 3.33, 39.22], [-0.4, 1.56, 39.23], [-4.82, 3.65, 39.24], [-2.89, 1.09, 38.36], [-7.48, 3.64, 38.36], [-5.6, 3.33, 37.49], [-5.74, 1.56, 37.5], [-1.26, 3.65, 37.51], [-8.24, 1.09, 36.62], [-3.92, 3.64, 36.63], [-2.03, 3.33, 35.75], [-2.18, 1.56, 35.76], [-6.6, 3.65, 35.77], [-4.67, 1.09, 34.89], [-0.36, 3.64, 34.89], [-7.38, 3.33, 34.02], [-7.52, 1.56, 34.03], [-3.04, 3.65, 34.04], [-1.13, 1.08, 33.11], [-5.67, 3.63, 33.12], [-3.87, 3.28, 32.31], [-3.88, 1.53, 32.36], [-8.35, 3.69, 32.36], [-6.71, 1.14, 31.46], [-2.05, 3.56, 31.42], [-0.34, 3.28, 30.52], [-0.18, 1.52, 30.62], [-4.59, 3.56, 30.5], [-3.01, 1.08, 29.53], [-7.44, 3.77, 29.98], [-5.92, 3.47, 29.13], [-6.03, 1.62, 28.99], [-0.94, 3.43, 28.68]], "largest_force_eV_per_A": 0.07}, "notes_on_the_results": {"warnings": ["Alone, the slab of OsAl₂ carries a field, by which its bare levels were moved 0.18 eV.", "Alone, the slab of OsAl₂ has states deep in its gap, as a face that isn't fully reconstructed does. Its bare levels, the dipole and the work may therefore be far from a real surface's, and so may the line-up where the crystals hardly bond.", "The slab of PbTiO₃ carries a field, by which its levels are put 0.34 eV lower at the interface than in its middle. The values are less sure for that.", "The joined cell has next to no gap in r²SCAN, so the offsets depend on how the states there are filled."]}, "run_times": ["structure search with the learned potential PET-MAD and D3 (230 atoms): 677 s on 16 vCPUs (AMD EPYC).", "r²SCAN+rVV10 potentials and edges of a bulk crystal in our DFT code, 2 runs (3 to 5 atoms): 3 to 4 s each on 16 vCPUs (AMD EPYC).", "HSE06 band edges of a bulk crystal in our DFT code, 2 runs (3 to 5 atoms): 5 to 10 s each on 16 vCPUs (AMD EPYC).", "r²SCAN+rVV10 relaxation of a slab in our DFT code, 5 runs (110 to 230 atoms): 55 to 1,799 s each on 16 vCPUs (AMD EPYC, Intel Xeon).", "r²SCAN+rVV10 single point of a slab in our DFT code, 2 runs (230 atoms): 249 to 474 s each on 60 vCPUs (Intel Xeon).", "r²SCAN+rVV10 single point of a slab in our DFT code, 3 runs (110 to 120 atoms): 52 to 103 s each on 16 vCPUs (AMD EPYC)."]}